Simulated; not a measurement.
{"material": "I4₁md NbP(103) on I-43d Bi₄Ge₃O₁₂(110)", "family": "metals on semiconductors and insulators", "design": {"substrate": "Bi4Ge3O12", "film": "NbP", "fit": 1}, "method": "One abrupt interface between two stoichiometric slabs in vacuum, at 0 K, with the film strained to the substrate. Indices are on the axes of each space group's standard setting. Each crystal was relaxed beforehand in r²SCAN+rVV10 in VASP. The learned potential PET-MAD ranked its faces and endings, and with D3 chose the arrangement, and but for magnetic metals and some other magnets set the film's thinning and inner displacements and each slab's far face, which DFT holds as they are. r²SCAN+rVV10 in our DFT code (PAW, 480 eV, dipole correction) relaxed up to 6 Å on each side of the interface, and the same atoms of each slab alone, for up to three pairs of endings. The values are those of the pair with the highest work of separation less the cost of its two cuts, which is the potential's less what the bare slabs gain in DFT. Band edges are those of the unstrained bulk crystals in HSE06, plus any spin–orbit shift, lined up by the atoms' potentials in each slab's middle, and followed to the interface along any field there. The spin–orbit shifts of Bi₄Ge₃O₁₂ are HSE06's own, on that build. They're how far the whole zone's edges move, against the mean potential, when the coupling is turned on.", "check_against_measurements": {"summary": "The barriers were compared with published measurements on 249 pairs, whatever face was measured and with a pair's two barriers related by its measured gap, and were 0.45 eV off for electrons and 0.53 for holes (root mean square), with the largest misses on wide gaps. Their differences between two substrates under one metal beat predicting none, though for electrons only narrowly without the gaps of over 5 eV, but those between two metals on one substrate didn't: they were 0.44 eV off against 0.38, though 70% of those measured at 0.2 eV or more had the right sign. The works were compared with those of 62 pairs, mostly from liquid drops on ceramics or glass and then raised by 28% (the median by which the solid metals' calculated surface energies exceed their liquids' measured surface tensions), and were 0.76 J/m² too high on average, most of all on nitrides, SiC and diamond, and their differences were worse than predicting none (1.04 against 0.54 J/m²). The dipole is unchecked. Where two metals' barriers were calculated to differ by 0.65 eV or more, the measured difference was typically a third of that, so a ranking of metals is the calculation's, and may not hold in real contacts. The 25 electron barriers that were calculated at 0.6 eV or less, with 1.5 eV or more for holes, were 0.5 eV too low on average. About a fifth of the library was added after this comparison: most of its magnets, ordered alloys and semimetals, every crystal of over 24 atoms, and those with Pr, Nd or a noble gas. Eleven electron barriers with those metals, seven of them Cr's, were then 0.77 eV off, or 0.43 without Cr on BN, which was 2.2 eV too low. Three more were stopped unfinished.", "properties": {"electron barrier": {"bar": "missed, with an error in a change of substrate of 0.63 eV, against a bar of 0.40 and 1.31 for predicting no change", "least_change_taken_as_resolved": "0.65 eV"}, "hole barrier": {"bar": "missed, with an error in a change of substrate of 0.80 eV, against a bar of 0.40 and 1.71 for predicting no change", "least_change_taken_as_resolved": "0.8 eV"}}, "failed": {"a barrier's change between two metals on one substrate": "an error of 0.44 eV, against a bar of 0.40 and 0.38 for predicting no change", "work of separation": "an error in a change of 1.04 J/m², against a bar of 0.45 and 0.54 for predicting no change"}}, "known_limit": "Against measurements of liquid metals on crystals with a gap, this method's works of separation did worse than predicting no change. They are those of ideal, clean faces, and can be many times the measured ones, above all on diamond, SiC and nitrides.", "warnings": ["Only those faces of Bi₄Ge₃O₁₂ that have small cells were tried, so it may have one of lower energy.", "Nothing tests how far the two crystals would react in time, or whether this interface could be grown. Other faces, endings or oxygen contents can give very different values."], "caution": "Some of these results are doubtful; see the notes after them.", "substrate": {"formula": "Bi4Ge3O12", "space_group": "I-43d", "lattice_lengths_A": [10.468, 10.468, 10.468], "face": "(110)", "cells_in_the_ending": 1, "outer_planes_before_relaxing": "O, Bi at 0.6 Å, O at 1.0 Å, GeO₂ at 1.7 Å (the cut goes through a plane of GeO₂, and leaves it partly filled, with O)", "on_the_relaxed_bare_face": "each element's outermost atom lies at a depth of 0.0 Å for O, 0.5 Å for Bi and 1.1 Å for Ge", "hse06_gap_eV": 4.44, "r2scan_rvv10_gap_without_spin_orbit_coupling_eV": 4.15, "spin_orbit_coupling_included": true, "bare_ionisation_energy_eV": 7.38, "bare_electron_affinity_eV": 2.94}, "film": {"formula": "NbP", "space_group": "I4_1md", "lattice_lengths_A": [3.334, 3.334, 11.399], "face": "(103)", "cells_in_the_ending": 1, "outer_planes_before_relaxing": "P, NbP at 0.6 Å, Nb at 1.3 Å, P at 2.5 Å", "on_the_relaxed_bare_face": "each element's outermost atom lies at a depth of 0.0 Å for P and 0.7 Å for Nb", "note": "The lattice lengths are the unstrained crystal's, and the bare levels the strained film's.", "bare_work_function_eV": 5.02}, "fit": "3 cells of NbP(103) on 1 of Bi₄Ge₃O₁₂(110), with [33-1] along [1-1-1], in 77.5 Å² and 155 atoms; the film is strained by +4.7% and −2.4% in the plane and −1.0% along its normal", "values": {"electron_barrier_eV": 1.65, "hole_barrier_eV": 2.79, "work_of_separation_J_per_m2": 1.07, "shortest_distance_across_A": 1.63, "interface_dipole_eV": 0.43}, "standard_errors": {}, "definitions": {"electron_barrier_eV": "The substrate's conduction edge less the Fermi level.", "hole_barrier_eV": "The Fermi level less the substrate's valence edge.", "work_of_separation_J_per_m2": "The energy to part the interface into two relaxed slabs, with the film still strained.", "shortest_distance_across_A": "The shortest distance between an atom of the substrate and one of the film.", "interface_dipole_eV": "How far joining raises the film's levels against the substrate's, from where a common vacuum level puts them."}, "search": ["the learned potential PET-MAD, with D3's dispersion, relaxed 32 placings of 2 pairs of endings, and has a work of separation of 1.06 J/m² for this one", "Bi₄Ge₃O₁₂ ends, before relaxing and in one cell of its face, in O, Bi at 0.6 Å, O at 1.0 Å, GeO₂ at 1.7 Å (the cut goes through a plane of GeO₂, and leaves it partly filled, with O)", "NbP ends, before relaxing and in one cell of its face, in P, NbP at 0.6 Å, Nb at 1.3 Å, P at 2.5 Å"], "other_endings": ["in the same DFT with Bi₄Ge₃O₁₂ ending in Bi, O₂ at 0.5 Å, GeO₂ at 1.1 Å, BiO at 1.3 Å (the cut goes through a plane of Bi₂, and leaves it partly filled, with Bi), which ranks 0.16 J/m² behind: electron barrier 1.66 eV, hole barrier 2.78 eV, dipole +0.48 eV and work of separation 0.99 J/m², with a bare ionisation energy of 7.33 eV for Bi₄Ge₃O₁₂ and Nb–O nearest across (its joined cell's furthest atom, of O, moved 1.53 Å; less sure, for a rearranged joined cell and a rearranged bare slab)"], "bonding": "shortest distance across 1.63 Å (P–O, the film's atom first); contacts within 1.17 times their covalent radii and 0.7 Å of both atoms' shortest: P–O 1.3 per nm² at 1.63 Å, Nb–O 3.9 per nm² at 2.11–2.39 Å, P–Bi 2.6 per nm² at 2.64–2.65 Å, Nb–Bi 1.3 per nm² at 3.27 Å", "structure": {"cell_A": [[9.066, 0.0, 0.0], [-3.022, 8.547, 0.0], [0.0, 0.0, 44.8]], "symbols": "O Bi O Ge O O Bi O O Ge O O Bi O O Ge O O Bi Bi O O Ge O O Bi O O Ge O O Bi O O Ge O O Bi Bi O O Ge O O Bi O O Ge O O Bi O O Ge O O Bi Bi O O Ge O O Bi O O Ge O O Bi O O Ge O O Bi Bi O O Ge O O Bi O O Ge O O Bi O O Ge O Bi O Nb Nb P P Nb Nb P P Nb Nb P P Nb Nb P P Nb Nb P P Nb Nb P P Nb Nb P P Nb Nb P P Nb Nb P P Nb Nb P P Nb Nb P P Nb Nb P P Nb Nb P P Nb Nb P P Nb Nb P P", "substrate_atoms": 95, "positions_from_the_learned_potential_A": [[-0.52, 5.05, 7.18], [6.12, 1.48, 7.72], [4.32, 2.73, 7.7], [-0.66, 3.75, 8.29], [-0.04, 2.12, 8.07], [6.8, 3.19, 8.86], [0.48, 6.66, 8.62], [4.68, 0.61, 9.12], [4.33, 8.47, 9.0], [3.79, 2.17, 9.25], [0.11, 4.72, 9.62], [2.12, 2.22, 9.66], [0.38, 0.94, 9.78], [5.02, 5.79, 9.73], [2.29, 6.31, 9.79], [3.89, 7.07, 9.99], [-0.6, 7.51, 10.28], [4.42, 2.9, 10.72], [6.0, 4.37, 10.95], [1.68, 4.27, 11.11], [0.12, 2.57, 11.36], [3.91, 7.71, 11.64], [-0.72, 6.91, 11.94], [6.67, 6.49, 12.18], [0.23, 5.47, 12.26], [5.07, 0.73, 12.23], [6.62, 2.24, 12.43], [4.58, 4.81, 12.63], [-0.76, 2.14, 12.85], [-0.09, 8.08, 13.09], [-0.09, 0.56, 13.25], [5.04, 7.13, 13.46], [2.07, 4.04, 13.49], [3.97, 2.0, 13.66], [3.78, 3.74, 13.77], [2.93, 8.45, 14.06], [-0.56, 3.11, 14.3], [0.51, 4.98, 14.7], [2.02, 0.7, 14.7], [-2.07, 7.38, 15.1], [4.44, 4.18, 15.34], [2.27, 8.01, 15.62], [2.46, 6.27, 15.74], [0.56, 8.31, 15.91], [6.55, 2.85, 15.94], [-1.61, 4.83, 16.15], [1.42, 3.81, 16.31], [-2.27, 6.41, 16.55], [6.14, 0.47, 16.79], [5.09, 6.51, 16.95], [3.53, 4.99, 17.16], [1.6, 1.16, 17.19], [8.11, 2.28, 17.36], [0.76, 2.67, 17.47], [5.48, 3.44, 17.76], [-1.42, 6.92, 18.0], [3.01, 0.0, 18.4], [7.55, 0.0, 18.4], [3.12, 6.92, 18.8], [0.95, 3.44, 19.04], [5.29, 2.67, 19.32], [3.58, 2.28, 19.44], [6.14, 1.16, 19.61], [-1.0, 4.99, 19.64], [0.56, 6.51, 19.85], [1.6, 0.47, 20.01], [2.27, 6.39, 20.21], [5.93, 3.77, 20.5], [2.89, 4.84, 20.7], [1.99, 2.85, 20.85], [5.15, 8.36, 20.93], [-1.99, 6.29, 21.13], [-2.22, 8.01, 21.21], [-0.09, 4.16, 21.42], [2.48, 7.43, 21.65], [6.61, 0.82, 22.03], [5.03, 4.89, 22.24], [3.71, 3.19, 22.69], [-1.56, 8.47, 22.81], [-0.8, 3.88, 23.02], [-0.32, 2.18, 23.25], [6.55, 3.75, 23.17], [0.67, 7.19, 23.04], [4.38, 0.67, 23.26], [4.57, 8.18, 23.73], [3.83, 2.12, 24.06], [-0.06, 5.08, 24.04], [2.34, 2.05, 25.03], [0.45, 0.72, 24.56], [4.26, 5.23, 24.42], [2.13, 6.95, 24.64], [3.89, 6.89, 24.71], [5.11, 2.43, 25.26], [1.66, 4.71, 25.59], [4.74, 6.99, 26.27], [5.05, 2.33, 37.6], [2.44, 4.17, 37.18], [2.5, 8.4, 37.62], [2.78, 1.79, 36.8], [6.73, 1.14, 35.57], [4.19, 2.93, 34.9], [2.12, 4.4, 34.83], [4.62, 0.49, 34.25], [1.44, 2.74, 33.01], [5.93, 1.7, 32.4], [3.88, 3.15, 32.38], [1.31, 4.96, 31.76], [3.19, 1.5, 30.52], [0.66, 3.31, 29.9], [5.62, 1.9, 29.92], [3.1, 3.71, 29.18], [4.89, 0.31, 28.08], [2.36, 2.01, 27.41], [0.23, 3.36, 27.43], [4.76, 2.61, 26.85], [7.06, 5.18, 37.6], [4.45, 7.02, 37.18], [7.54, 2.7, 37.62], [4.79, 4.64, 36.8], [-0.32, 3.99, 35.57], [6.2, 5.78, 34.9], [4.13, 7.25, 34.83], [6.63, 3.34, 34.25], [3.45, 5.59, 33.01], [-1.12, 4.55, 32.4], [5.89, 6.0, 32.38], [3.33, 7.82, 31.77], [5.2, 4.34, 30.52], [2.66, 6.14, 29.94], [-1.41, 4.76, 29.94], [5.09, 6.57, 29.35], [6.92, 3.16, 28.12], [4.51, 5.12, 27.4], [2.33, 6.46, 27.54], [6.93, 5.3, 26.81], [0.01, 8.03, 37.6], [0.42, 1.32, 37.18], [0.49, 5.55, 37.62], [-2.26, 7.49, 36.8], [1.7, 6.83, 35.57], [2.17, 0.08, 34.9], [0.1, 1.55, 34.83], [-0.42, 6.19, 34.25], [5.47, 8.44, 33.01], [0.89, 7.4, 32.4], [1.87, 0.3, 32.38], [-0.7, 2.12, 31.75], [-1.84, 7.2, 30.54], [7.67, 0.47, 29.91], [0.61, 7.61, 29.91], [1.06, 0.87, 29.24], [-0.09, 5.94, 28.09], [6.32, 7.69, 27.5], [7.34, 0.82, 27.44], [-0.33, 8.13, 26.82]], "relaxed_positions_A": [[-0.52, 5.05, 7.18], [6.12, 1.48, 7.72], [4.32, 2.73, 7.7], [-0.66, 3.75, 8.29], [-0.04, 2.12, 8.07], [6.8, 3.19, 8.86], [0.48, 6.66, 8.62], [4.68, 0.61, 9.12], [4.33, 8.47, 9.0], [3.79, 2.17, 9.25], [0.11, 4.72, 9.62], [2.12, 2.22, 9.66], [0.38, 0.94, 9.78], [5.02, 5.79, 9.73], [2.29, 6.31, 9.79], [3.89, 7.07, 9.99], [-0.6, 7.51, 10.28], [4.42, 2.9, 10.72], [6.0, 4.37, 10.95], [1.68, 4.27, 11.11], [0.12, 2.57, 11.36], [3.91, 7.71, 11.64], [-0.72, 6.91, 11.94], [6.67, 6.49, 12.18], [0.23, 5.47, 12.26], [5.07, 0.73, 12.23], [6.62, 2.24, 12.43], [4.58, 4.81, 12.63], [-0.76, 2.14, 12.85], [-0.09, 8.08, 13.09], [-0.09, 0.56, 13.25], [5.04, 7.13, 13.46], [2.07, 4.04, 13.49], [3.97, 2.0, 13.66], [3.78, 3.74, 13.77], [2.93, 8.45, 14.06], [-0.56, 3.11, 14.3], [0.51, 4.98, 14.7], [2.02, 0.7, 14.7], [-2.07, 7.38, 15.1], [4.44, 4.18, 15.34], [2.27, 8.01, 15.62], [2.46, 6.27, 15.74], [0.56, 8.31, 15.91], [6.55, 2.85, 15.94], [-1.61, 4.83, 16.15], [1.42, 3.81, 16.31], [-2.27, 6.41, 16.55], [6.14, 0.47, 16.79], [5.09, 6.51, 16.95], [3.53, 4.99, 17.16], [1.6, 1.16, 17.19], [8.11, 2.28, 17.36], [0.76, 2.67, 17.47], [5.48, 3.44, 17.76], [-1.42, 6.92, 18.0], [3.01, 0.0, 18.4], [7.55, 0.0, 18.4], [3.12, 6.92, 18.8], [0.95, 3.44, 19.04], [5.29, 2.67, 19.32], [3.58, 2.28, 19.44], [6.14, 1.16, 19.61], [-1.0, 4.99, 19.64], [0.56, 6.51, 19.85], [1.6, 0.47, 20.01], [2.27, 6.4, 20.23], [5.92, 3.8, 20.48], [2.88, 4.84, 20.68], [1.99, 2.86, 20.86], [5.15, 8.31, 20.91], [-1.94, 6.29, 21.15], [-2.21, 8.01, 21.21], [-0.12, 4.09, 21.37], [2.48, 7.43, 21.67], [6.63, 0.81, 22.05], [5.02, 4.92, 22.24], [3.71, 3.24, 22.7], [-1.57, 8.52, 22.79], [-0.81, 3.91, 22.99], [-0.3, 2.23, 23.25], [6.54, 3.75, 23.14], [0.69, 7.24, 23.16], [4.47, 0.74, 23.25], [4.62, 8.19, 23.74], [3.89, 2.17, 24.06], [-0.04, 5.13, 23.95], [2.4, 2.03, 25.02], [0.48, 0.79, 24.54], [4.31, 5.27, 24.4], [2.18, 7.03, 24.69], [3.93, 6.92, 24.74], [5.15, 2.46, 25.3], [1.7, 4.68, 25.68], [4.78, 6.94, 26.31], [5.09, 2.29, 37.63], [2.48, 4.13, 37.2], [2.55, 8.36, 37.64], [2.82, 1.75, 36.82], [6.78, 1.1, 35.6], [4.23, 2.89, 34.92], [2.16, 4.36, 34.85], [4.66, 0.45, 34.27], [1.48, 2.7, 33.04], [5.97, 1.66, 32.42], [3.92, 3.11, 32.4], [1.35, 4.92, 31.78], [3.22, 1.47, 30.55], [0.69, 3.26, 29.93], [5.65, 1.85, 29.93], [3.12, 3.68, 29.25], [4.92, 0.28, 28.05], [2.4, 2.04, 27.42], [0.26, 3.33, 27.45], [4.76, 2.62, 26.88], [7.11, 5.14, 37.63], [4.49, 6.98, 37.2], [7.58, 2.66, 37.64], [4.84, 4.6, 36.82], [-0.27, 3.94, 35.6], [6.25, 5.74, 34.92], [4.18, 7.21, 34.85], [6.68, 3.3, 34.27], [3.5, 5.55, 33.04], [-1.08, 4.51, 32.42], [5.94, 5.96, 32.4], [3.37, 7.78, 31.79], [5.24, 4.31, 30.56], [2.69, 6.11, 29.96], [-1.37, 4.73, 29.95], [5.14, 6.53, 29.37], [6.94, 3.15, 28.13], [4.5, 5.08, 27.4], [2.33, 6.42, 27.56], [6.95, 5.25, 26.8], [0.06, 7.99, 37.63], [0.47, 1.28, 37.2], [0.53, 5.51, 37.64], [-2.21, 7.45, 36.82], [1.74, 6.79, 35.6], [2.22, 0.04, 34.92], [0.15, 1.51, 34.85], [-0.37, 6.15, 34.27], [5.51, 8.4, 33.04], [0.94, 7.36, 32.42], [1.91, 0.26, 32.4], [-0.66, 2.08, 31.77], [-1.79, 7.17, 30.57], [7.71, 0.44, 29.9], [0.65, 7.59, 29.91], [1.09, 0.83, 29.27], [-0.09, 5.94, 28.11], [6.35, 7.68, 27.5], [7.38, 0.8, 27.43], [-0.31, 8.12, 26.76]], "largest_force_eV_per_A": 0.024}, "notes_on_the_results": {"warnings": ["Bi₄Ge₃O₁₂'s bare levels, and so the dipole, are those of its partly filled plane, and may be far from a real surface's. So may the line-up, where the crystals hardly bond.", "The comparison with measurements had no search of the whole zone, and took every spin–orbit shift from r²SCAN, so it doesn't test how the edges of Bi₄Ge₃O₁₂ are found here."]}, "run_times": ["structure search with the learned potential PET-MAD and D3 (155 atoms): 478 s on 16 vCPUs (AMD EPYC).", "r²SCAN+rVV10 potentials and edges of a bulk crystal in our DFT code (38 atoms): 28 s on 16 vCPUs (AMD EPYC).", "HSE06 band edges of a bulk crystal in our DFT code (38 atoms): 45 s on 60 vCPUs (AMD EPYC).", "r²SCAN+rVV10 relaxation of a slab in our DFT code, 5 runs (60 to 155 atoms): 50 to 464 s each on 16 vCPUs (Intel Xeon).", "r²SCAN+rVV10 single point of a slab in our DFT code, 5 runs (60 to 155 atoms): 42 to 601 s each on 16 vCPUs (Intel Xeon).", "HSE06 band edges of Bi₄Ge₃O₁₂, at listed points and over the zone, in our DFT code (38 atoms): 43 s on 16 vCPUs (AMD EPYC).", "HSE06 band edges of Bi₄Ge₃O₁₂ over the zone, without and with spin–orbit coupling, each started from r²SCAN, in our DFT code (38 atoms): 4,048 s on 16 vCPUs (Intel Xeon)."]}